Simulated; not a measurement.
{"formula": "Rb2Mg5P4", "space_group": "Cmcm", "property": "effective masses", "method": {"name": "r²SCAN without spin–orbit coupling or phonons, as the bare bands' conductivity masses, averaged over each edge's carriers at 300 K", "program": "The DFT code and BoltzTraP2 26.3.1", "known_error": "In our tests against HSE06 with spin–orbit coupling, r²SCAN's mean masses were 8% off for the electrons of 12 semiconductors and 13% off for the holes of nine, which were mostly too light."}, "notes": ["A carrier's mass is the harmonic mean over directions.", "The distance to the next band is the least at one k-point, among the states within 0.1 eV of the edge.", "Coordinates of k are in the reciprocal axes of the conventional cell.", "The remaining notes are on the crystal's structure and ground state.", "The gap in r²SCAN is typically 20 to 30% too narrow, by our tests."], "values": {"electron_mass_mₑ": 0.24, "electron_masses_by_direction_mₑ": {"along c": 0.23, "along b": 0.23, "along a": 0.26}, "electron_density_of_states_mass_mₑ": 0.24, "effective_density_of_conduction_states_at_300_K_per_cm3": 3e+18, "conduction_bottom_at": "Γ", "distance_to_the_next_conduction_band_eV": 0.29, "hole_mass_mₑ": 0.86, "hole_masses_by_direction_mₑ": {"along a": 0.62, "along c": 0.78, "along b": 1.7}, "hole_density_of_states_mass_mₑ": 3.2, "effective_density_of_valence_states_at_300_K_per_cm3": 1.5e+20, "valence_top_at": "near k = (0.33, 0, 0)", "distance_to_the_next_valence_band_eV": 0.0}, "structure": {"cell": {"a": 11.937, "b": 7.179, "c": 12.048}, "sites": [["Rb", "8e", 0.2108, 0, 0], ["Mg", "4c", 0, 0.0087, 0.25], ["Mg", "8f", 0, 0.3576, 0.6084], ["Mg", "8g", 0.1458, 0.3754, 0.25], ["P", "8f", 0, 0.2773, 0.0982], ["P", "8g", 0.1549, 0.7456, 0.25]], "relaxed_in": "r²SCAN", "starting_structure": "a guess, made by putting other elements into another crystal's structure, and relaxing or resizing it with learned potentials"}, "ground_state": {"method": "r²SCAN", "program": "dft", "energy_above_hull_meV_per_atom": 0, "magnetic_order": "none"}, "run_times": {"this_property": ["r²SCAN single point with band energies, 6 runs (22 atoms, 16 k-points): from 8 s (bands at 26 k-points) to 31 s (bands at 320 k-points) on 16 vCPUs (AMD EPYC), summing to 2.3 min.", "r²SCAN single point with band energies (22 atoms, 16 k-points, bands at 1 k-point): 12 s on 4 vCPUs (AMD EPYC).", "BoltzTraP2, band interpolation and Boltzmann transport (22 atoms, 8 bands, 659 irreducible k-points): 12 s on 4 vCPUs (AMD EPYC).", "Together these used 38 vCPU-minutes."]}}